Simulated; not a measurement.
{"formula": "RbY(NH2)4", "space_group": "C2/c", "property": "band gap", "method": {"name": "HSE06, without phonons or spin–orbit coupling, but for the values that name the coupling", "program": "dft", "known_error": "In our tests on crystals other than halides to which it gave 4 to 6 eV, HSE06 missed 14 measured band gaps by 0.4 eV on average, nearly always too narrow, and 28 edges of absorption by as much, either way."}, "notes": ["HSE06's band edges were sought on its k-mesh, at points where the ground state's bands lie at or near their edges, and where its own levels pointed to a narrower gap. So a place that symmetry doesn't fix is usually taken from those bands, and is only rough.", "Coordinates of k are in the reciprocal axes of the conventional cell."], "structure": {"cell": {"a": 7.267, "b": 17.174, "c": 5.855, "beta": 116.71}, "sites": [["Rb", "4e", 0, 0.1928, 0.25], ["Y", "4e", 0, 0.4345, 0.25], ["N", "8f", 0.207, 0.3395, 0.1873], ["N", "8f", 0.2044, 0.4569, 0.697], ["H", "8f", 0.1507, 0.0206, 0.2328], ["H", "8f", 0.15, 0.1438, 0.7852], ["H", "8f", 0.1511, 0.3104, 0.0175], ["H", "8f", 0.2068, 0.4209, 0.8372]], "relaxed_in": "r²SCAN", "starting_structure": "a guess, made by putting other elements into another crystal's structure, and relaxing or resizing it with learned potentials"}, "values": {"band_gap_eV": 4.07, "gap_type": "indirect", "valence_top_at": "near k = (0.25, 0, 0.15)", "conduction_bottom_at": "Γ", "least_direct_gap_eV": 4.11, "least_direct_gap_at": "Γ", "band_gap_with_spin_orbit_eV": 4.07}, "ground_state": {"method": "r²SCAN", "program": "dft", "energy_above_hull_meV_per_atom": 0, "band_gap_eV": 3.16, "magnetic_order": "none"}, "notes_on_the_results": {"notes": ["Spin–orbit coupling doesn't change the gap in r²SCAN on this structure, and so is taken not to change HSE06's."]}, "run_times": {"this_property": ["HSE06 single point with band energies (28 atoms, 20 k-points, bands at 5 k-points): 11 s on 16 vCPUs (AMD EPYC).", "r²SCAN+SOC single point with band energies (28 atoms, 32 k-points, with a search for the band edges over many further k-points): 15 s on 16 vCPUs (AMD EPYC).", "Together these used 6.9 vCPU-minutes.", "Of these, the runs added for a study of the band edges with spin–orbit coupling (methods run: r²SCAN+SOC) used 4.0 vCPU-minutes.", "A calculation may also rest on runs that weren't added for it."]}}